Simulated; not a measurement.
{"material": "P6₃/mmc InGaO₃(11-20) on Pa-3 PtAs₂(100)", "family": "junctions of semiconductors and insulators", "design": {"substrate": "PtAs2", "film": "InGaO3", "fit": 1}, "method": "One abrupt interface between two stoichiometric slabs in vacuum, at 0 K, with the film strained to the substrate. Indices are on the axes of each space group's standard setting. Each crystal was relaxed beforehand in r²SCAN+rVV10 in VASP. The learned potential PET-MAD ranked its faces and endings, and with D3 chose the arrangement, and but for magnetic metals and some other magnets set the film's thinning and inner displacements and each slab's far face, which DFT holds as they are. r²SCAN+rVV10 in our DFT code (PAW, 480 eV, dipole correction) relaxed up to 6 Å on each side of the interface, and the same atoms of each slab alone, for up to three pairs of endings. The values are those of the pair with the highest work of separation less the cost of its two cuts, which is the potential's less what the bare slabs gain in DFT. Band edges are those of the unstrained bulk crystals in HSE06, plus any spin–orbit shift, lined up by the atoms' potentials in each slab's middle, and followed to the interface along any field there. The spin–orbit shifts of PtAs₂ and InGaO₃ are from r²SCAN in VASP.", "check_against_measurements": {"summary": "The valence offsets were compared with published measurements on 103 pairs, whatever face was measured, and the conduction offsets on 40, many of them derived from measured gaps. They were 0.91 and 0.93 eV off (root mean square). Half of the valence offsets were within 0.38 eV, but 19 missed by over 1 eV, and the worst by 3.9 eV. Sorted afterwards, those with a face that is said to be made neutral by a partly filled plane, or with a warning of a field, did no better than predicting no change, and those with a gap of over 6 eV were about 1.2 eV off. The work and the dipole are unchecked. About a fifth of the library was added after this comparison: most of its magnets, ordered alloys and semimetals, every crystal of over 24 atoms, and those with Pr, Nd or a noble gas.", "properties": {"valence offset": {"bar": "missed, with a mean error in a change of 0.92 eV, against a bar of 0.35 and 1.76 for predicting no change", "least_change_taken_as_resolved": "0.95 eV"}, "conduction offset": {"bar": "missed, with a mean error in a change of 0.70 eV, against a bar of 0.35 and 1.42 for predicting no change", "least_change_taken_as_resolved": "0.95 eV"}}}, "warnings": ["Nothing tests how far the two crystals would react in time, or whether this interface could be grown. Other faces, endings or oxygen contents can give very different values."], "caution": "Some of these results are doubtful; see the notes after them.", "substrate": {"formula": "PtAs2", "space_group": "Pa-3", "lattice_lengths_A": [5.996, 5.996, 5.996], "face": "(100)", "cells_in_the_ending": 1, "outer_planes_before_relaxing": "As₂, Pt₂ at 0.7 Å, As₂ at 1.4 Å, As₂ at 3.0 Å", "on_the_relaxed_bare_face": "each element's outermost atom lies at a depth of 0.0 Å for As and 0.8 Å for Pt", "hse06_gap_eV": 0.64, "r2scan_rvv10_gap_without_spin_orbit_coupling_eV": 0.44, "spin_orbit_coupling_included": true, "bare_ionisation_energy_eV": 5.56, "bare_electron_affinity_eV": 4.92}, "film": {"formula": "InGaO3", "space_group": "P6_3/mmc", "lattice_lengths_A": [3.322, 3.322, 12.027], "face": "(11-20)", "cells_in_the_ending": 1, "outer_planes_before_relaxing": "In₂Ga₂O₆, In₂Ga₂O₆ at 1.7 Å", "on_the_relaxed_bare_face": "each element's outermost atom lies at a depth of 0.0 Å for O, 0.2 Å for In and 0.3 Å for Ga", "note": "The lattice lengths are the unstrained crystal's, and the bare levels the strained film's.", "hse06_gap_eV": 3.29, "r2scan_rvv10_gap_without_spin_orbit_coupling_eV": 2.19, "spin_orbit_coupling_included": true, "bare_ionisation_energy_eV": 7.21, "bare_electron_affinity_eV": 3.92}, "fit": "1 cell of InGaO₃(11-20) on 2 of PtAs₂(100), with [1-100] along [010], in 71.9 Å² and 206 atoms; the film is strained by +4.2% and −0.3% in the plane and −1.6% along its normal", "values": {"valence_offset_eV": -2.71, "conduction_offset_eV": -0.06, "work_of_separation_J_per_m2": 1.5, "shortest_distance_across_A": 1.77, "interface_dipole_eV": -1.06, "alignment": "between types I and II, as the two conduction edges are nearly level"}, "standard_errors": {}, "definitions": {"valence_offset_eV": "The film's valence edge less the substrate's.", "conduction_offset_eV": "The film's conduction edge less the substrate's.", "work_of_separation_J_per_m2": "The energy to part the interface into two relaxed slabs, with the film still strained.", "shortest_distance_across_A": "The shortest distance between an atom of the substrate and one of the film.", "interface_dipole_eV": "How far joining raises the film's levels against the substrate's, from where a common vacuum level puts them."}, "search": ["the learned potential PET-MAD, with D3's dispersion, relaxed 32 placings, and has a work of separation of 1.58 J/m² for this one", "PtAs₂ ends, before relaxing and in one cell of its face, in As₂, Pt₂ at 0.7 Å, As₂ at 1.4 Å, As₂ at 3.0 Å", "InGaO₃ ends, before relaxing and in one cell of its face, in In₂Ga₂O₆, In₂Ga₂O₆ at 1.7 Å"], "other_endings": [], "bonding": "shortest distance across 1.77 Å (O–As, the film's atom first); contacts within 1.17 times their covalent radii and 0.7 Å of both atoms' shortest: O–As 5.6 per nm² at 1.77–1.86 Å, Ga–Pt 2.8 per nm² at 2.48–2.49 Å, In–Pt 2.8 per nm² at 2.57–2.61 Å", "structure": {"cell_A": [[5.996, 0.0, 0.0], [0.0, 11.992, 0.0], [0.0, 0.0, 53.76]], "symbols": "As As Pt Pt As As As As Pt Pt As As As As Pt Pt As As As As Pt Pt As As As As Pt Pt As As As As Pt Pt As As As As Pt Pt As As As As Pt Pt As As As As Pt Pt As As As As Pt Pt As As As As Pt Pt As As As As Pt Pt As As As As Pt Pt As As As As Pt Pt As As As As Pt Pt As As As As Pt Pt As As In In Ga Ga O O O O O O In In Ga Ga O O O O O O In In Ga Ga O O O O O O In In Ga Ga O O O O O O In In Ga Ga O O O O O O In In Ga Ga O O O O O O In In Ga Ga O O O O O O In In Ga Ga O O O O O O In In Ga Ga O O O O O O In In Ga Ga O O O O O O In In Ga Ga O O O O O O", "substrate_atoms": 96, "positions_from_the_learned_potential_A": [[3.76, 3.82, 6.65], [5.23, 0.82, 6.65], [5.93, 3.02, 7.43], [3.06, 0.02, 7.43], [2.29, 2.33, 7.89], [0.7, 5.33, 7.89], [3.7, 5.29, 9.65], [5.29, 2.29, 9.65], [0.01, 11.99, 10.3], [2.99, 2.99, 10.3], [2.29, 0.71, 10.99], [0.71, 3.7, 10.98], [3.7, 3.7, 12.6], [5.3, 0.7, 12.6], [0.0, 3.0, 13.29], [3.0, 0.0, 13.29], [2.3, 2.3, 13.99], [0.7, 5.3, 13.99], [3.7, 5.3, 15.59], [5.3, 2.3, 15.59], [0.0, 0.0, 16.29], [3.0, 3.0, 16.29], [2.3, 0.7, 16.99], [0.7, 3.7, 16.99], [3.7, 3.7, 18.59], [5.3, 0.7, 18.59], [0.0, 3.0, 19.29], [3.0, 0.0, 19.29], [2.3, 2.3, 19.99], [0.7, 5.3, 19.99], [3.7, 5.3, 21.59], [5.3, 2.3, 21.59], [0.0, 0.0, 22.29], [3.0, 3.0, 22.29], [2.3, 0.7, 22.98], [0.7, 3.7, 22.98], [3.69, 3.69, 24.59], [5.31, 0.69, 24.61], [5.98, 2.99, 25.31], [3.0, 0.01, 25.29], [2.29, 2.3, 25.94], [0.7, 5.31, 25.92], [3.8, 5.28, 27.59], [5.24, 2.29, 27.71], [5.96, 0.02, 28.4], [2.93, 3.04, 28.24], [2.21, 0.79, 28.94], [0.73, 3.88, 28.9], [3.76, 9.82, 6.65], [5.23, 6.82, 6.65], [5.93, 9.02, 7.43], [3.06, 6.02, 7.43], [2.29, 8.33, 7.89], [0.7, 11.33, 7.89], [3.7, 11.28, 9.65], [5.29, 8.29, 9.65], [0.01, 5.99, 10.3], [2.99, 8.99, 10.3], [2.29, 6.7, 10.99], [0.71, 9.7, 10.98], [3.7, 9.69, 12.6], [5.3, 6.69, 12.6], [0.0, 8.99, 13.29], [3.0, 6.0, 13.29], [2.3, 8.3, 13.99], [0.7, 11.29, 13.99], [3.7, 11.29, 15.59], [5.3, 8.3, 15.59], [0.0, 6.0, 16.29], [3.0, 8.99, 16.29], [2.3, 6.69, 16.99], [0.7, 9.69, 16.99], [3.7, 9.69, 18.59], [5.3, 6.69, 18.59], [0.0, 8.99, 19.29], [3.0, 6.0, 19.29], [2.3, 8.3, 19.99], [0.7, 11.29, 19.99], [3.7, 11.29, 21.59], [5.3, 8.3, 21.59], [0.0, 6.0, 22.29], [3.0, 8.99, 22.29], [2.3, 6.69, 22.98], [0.7, 9.69, 22.98], [3.69, 9.71, 24.58], [5.3, 6.71, 24.57], [5.99, 9.01, 25.27], [3.02, 6.0, 25.27], [2.3, 8.31, 25.93], [0.7, 11.3, 26.01], [3.69, 11.32, 27.64], [5.25, 8.31, 27.57], [0.08, 6.07, 28.22], [2.97, 9.05, 28.23], [2.41, 6.8, 28.83], [0.67, 9.64, 28.96], [2.97, 9.1, 46.89], [2.94, 3.11, 46.89], [1.31, 6.43, 46.82], [4.6, 0.43, 46.82], [3.13, 6.8, 46.99], [2.78, 0.81, 46.99], [1.0, 8.31, 47.11], [4.59, 10.53, 47.04], [4.91, 2.31, 47.1], [1.31, 4.53, 47.04], [5.95, 9.53, 45.54], [5.95, 3.53, 45.54], [4.07, 6.44, 45.41], [1.84, 0.44, 45.41], [0.0, 6.35, 45.42], [5.91, 0.35, 45.42], [4.14, 8.41, 45.23], [1.92, 10.46, 45.5], [1.77, 2.42, 45.23], [3.99, 4.47, 45.49], [2.97, 9.52, 43.76], [2.93, 3.53, 43.76], [0.97, 6.48, 43.75], [4.94, 0.48, 43.75], [2.94, 6.4, 43.81], [2.97, 0.4, 43.81], [1.01, 8.43, 43.82], [4.95, 10.52, 43.76], [4.9, 2.43, 43.82], [0.96, 4.52, 43.76], [5.95, 9.47, 42.16], [5.95, 3.47, 42.16], [3.92, 6.47, 42.16], [1.98, 0.47, 42.16], [5.89, 6.47, 42.16], [0.02, 0.47, 42.16], [3.97, 8.43, 42.16], [1.94, 10.5, 42.16], [1.94, 2.44, 42.16], [3.96, 4.5, 42.16], [2.96, 9.47, 40.52], [2.95, 3.47, 40.52], [0.93, 6.47, 40.52], [4.98, 0.47, 40.52], [2.89, 6.47, 40.52], [3.01, 0.47, 40.52], [0.97, 8.43, 40.52], [4.94, 10.5, 40.52], [4.94, 2.44, 40.52], [0.97, 4.5, 40.52], [5.95, 9.47, 38.89], [5.95, 3.47, 38.89], [3.92, 6.47, 38.89], [1.98, 0.47, 38.89], [5.89, 6.47, 38.89], [0.02, 0.47, 38.89], [3.97, 8.43, 38.89], [1.94, 10.5, 38.89], [1.94, 2.44, 38.89], [3.96, 4.5, 38.89], [2.96, 9.47, 37.26], [2.95, 3.47, 37.25], [0.93, 6.47, 37.25], [4.98, 0.47, 37.25], [2.89, 6.47, 37.25], [3.01, 0.47, 37.25], [0.97, 8.43, 37.26], [4.94, 10.5, 37.25], [4.94, 2.44, 37.25], [0.97, 4.5, 37.25], [5.95, 9.47, 35.62], [5.95, 3.47, 35.62], [3.92, 6.47, 35.62], [1.98, 0.47, 35.62], [5.89, 6.47, 35.62], [0.02, 0.47, 35.62], [3.97, 8.43, 35.62], [1.94, 10.5, 35.62], [1.94, 2.44, 35.62], [3.96, 4.5, 35.62], [2.95, 9.47, 34.01], [2.96, 3.52, 34.01], [0.9, 6.45, 33.99], [4.99, 0.45, 34.02], [2.85, 6.45, 34.0], [3.04, 0.43, 33.99], [0.96, 8.41, 33.96], [4.94, 10.49, 34.03], [4.89, 2.44, 34.03], [0.94, 4.49, 33.91], [5.94, 9.47, 32.4], [0.03, 3.21, 32.39], [3.82, 6.5, 32.35], [2.02, 0.46, 32.39], [5.81, 6.57, 32.36], [0.16, 0.61, 32.5], [3.87, 8.39, 32.3], [1.93, 10.48, 32.35], [2.09, 2.43, 32.33], [3.95, 4.61, 32.3], [3.1, 9.69, 30.75], [3.13, 3.45, 30.78], [0.49, 6.46, 30.66], [5.19, 0.47, 30.75], [2.49, 6.48, 30.67], [2.76, 0.34, 30.59], [0.56, 8.65, 30.5], [4.79, 10.76, 31.23], [4.86, 2.26, 30.94], [0.8, 4.29, 30.68]], "relaxed_positions_A": [[3.76, 3.82, 6.65], [5.23, 0.82, 6.65], [5.93, 3.02, 7.43], [3.06, 0.02, 7.43], [2.29, 2.33, 7.89], [0.7, 5.33, 7.89], [3.7, 5.29, 9.65], [5.29, 2.29, 9.65], [0.01, 11.99, 10.3], [2.99, 2.99, 10.3], [2.29, 0.71, 10.99], [0.71, 3.7, 10.98], [3.7, 3.7, 12.6], [5.3, 0.7, 12.6], [0.0, 3.0, 13.29], [3.0, 0.0, 13.29], [2.3, 2.3, 13.99], [0.7, 5.3, 13.99], [3.7, 5.3, 15.59], [5.3, 2.3, 15.59], [0.0, 0.0, 16.29], [3.0, 3.0, 16.29], [2.3, 0.7, 16.99], [0.7, 3.7, 16.99], [3.7, 3.7, 18.59], [5.3, 0.7, 18.59], [0.0, 3.0, 19.29], [3.0, 0.0, 19.29], [2.3, 2.3, 19.99], [0.7, 5.3, 19.99], [3.7, 5.3, 21.59], [5.3, 2.3, 21.59], [0.0, 0.0, 22.29], [3.0, 3.0, 22.29], [2.3, 0.7, 22.98], [0.7, 3.7, 22.98], [3.69, 3.71, 24.59], [5.3, 0.7, 24.6], [5.98, 3.0, 25.3], [2.99, 0.01, 25.28], [2.28, 2.31, 25.93], [0.7, 5.33, 25.93], [3.75, 5.31, 27.63], [5.23, 2.3, 27.69], [5.96, 0.03, 28.37], [2.93, 3.04, 28.24], [2.2, 0.79, 28.92], [0.74, 3.87, 28.84], [3.76, 9.82, 6.65], [5.23, 6.82, 6.65], [5.93, 9.02, 7.43], [3.06, 6.02, 7.43], [2.29, 8.33, 7.89], [0.7, 11.33, 7.89], [3.7, 11.28, 9.65], [5.29, 8.29, 9.65], [0.01, 5.99, 10.3], [2.99, 8.99, 10.3], [2.29, 6.7, 10.99], [0.71, 9.7, 10.98], [3.7, 9.69, 12.6], [5.3, 6.69, 12.6], [0.0, 8.99, 13.29], [3.0, 6.0, 13.29], [2.3, 8.3, 13.99], [0.7, 11.29, 13.99], [3.7, 11.29, 15.59], [5.3, 8.3, 15.59], [0.0, 6.0, 16.29], [3.0, 8.99, 16.29], [2.3, 6.69, 16.99], [0.7, 9.69, 16.99], [3.7, 9.69, 18.59], [5.3, 6.69, 18.59], [0.0, 8.99, 19.29], [3.0, 6.0, 19.29], [2.3, 8.3, 19.99], [0.7, 11.29, 19.99], [3.7, 11.29, 21.59], [5.3, 8.3, 21.59], [0.0, 6.0, 22.29], [3.0, 8.99, 22.29], [2.3, 6.69, 22.98], [0.7, 9.69, 22.98], [3.69, 9.71, 24.57], [5.29, 6.72, 24.57], [5.99, 9.01, 25.27], [3.0, 6.01, 25.28], [2.29, 8.32, 25.93], [0.69, 11.3, 25.99], [3.68, 11.34, 27.63], [5.26, 8.33, 27.58], [0.05, 6.08, 28.24], [2.97, 9.06, 28.22], [2.35, 6.83, 28.87], [0.7, 9.71, 28.9], [3.02, 9.08, 46.9], [2.99, 3.09, 46.9], [1.36, 6.41, 46.83], [4.65, 0.41, 46.83], [3.19, 6.79, 47.0], [2.83, 0.79, 47.0], [1.05, 8.29, 47.12], [4.64, 10.51, 47.05], [4.96, 2.3, 47.11], [1.37, 4.51, 47.05], [6.0, 9.51, 45.55], [6.0, 3.51, 45.55], [4.12, 6.42, 45.42], [1.9, 0.42, 45.42], [0.05, 6.33, 45.43], [5.96, 0.33, 45.43], [4.19, 8.4, 45.24], [1.97, 10.44, 45.5], [1.83, 2.4, 45.24], [4.04, 4.45, 45.5], [3.03, 9.51, 43.77], [2.98, 3.51, 43.77], [1.02, 6.46, 43.76], [4.99, 0.46, 43.76], [2.99, 6.38, 43.82], [3.02, 0.38, 43.82], [1.06, 8.41, 43.83], [5.0, 10.5, 43.77], [4.95, 2.41, 43.83], [1.01, 4.5, 43.77], [6.01, 9.45, 42.17], [6.0, 3.45, 42.17], [3.98, 6.45, 42.17], [2.03, 0.45, 42.17], [5.94, 6.45, 42.17], [0.07, 0.45, 42.17], [4.02, 8.42, 42.17], [2.0, 10.48, 42.17], [2.0, 2.42, 42.17], [4.02, 4.48, 42.17], [3.01, 9.45, 40.53], [3.0, 3.45, 40.53], [0.98, 6.45, 40.53], [5.03, 0.45, 40.53], [2.94, 6.45, 40.53], [3.07, 0.45, 40.53], [1.02, 8.42, 40.53], [4.99, 10.48, 40.53], [4.99, 2.42, 40.53], [1.02, 4.48, 40.53], [6.01, 9.45, 38.9], [6.0, 3.45, 38.9], [3.98, 6.45, 38.9], [2.03, 0.45, 38.9], [5.94, 6.45, 38.9], [0.07, 0.45, 38.9], [4.02, 8.42, 38.9], [2.0, 10.48, 38.9], [2.0, 2.42, 38.9], [4.02, 4.48, 38.9], [3.01, 9.45, 37.26], [3.0, 3.45, 37.26], [0.98, 6.45, 37.26], [5.03, 0.45, 37.26], [2.94, 6.45, 37.26], [3.07, 0.45, 37.26], [1.02, 8.42, 37.26], [4.99, 10.48, 37.26], [4.99, 2.42, 37.26], [1.02, 4.48, 37.26], [6.01, 9.45, 35.63], [6.0, 3.45, 35.63], [3.98, 6.45, 35.63], [2.03, 0.45, 35.63], [5.94, 6.45, 35.63], [0.07, 0.45, 35.63], [4.02, 8.42, 35.63], [2.0, 10.48, 35.63], [2.0, 2.42, 35.63], [4.02, 4.48, 35.63], [3.0, 9.45, 34.0], [3.02, 3.5, 34.0], [0.94, 6.44, 33.98], [5.04, 0.42, 34.02], [2.89, 6.43, 34.02], [3.1, 0.41, 34.01], [1.0, 8.4, 33.97], [4.98, 10.47, 34.07], [4.93, 2.41, 34.07], [0.98, 4.46, 33.91], [5.97, 9.48, 32.39], [0.1, 3.09, 32.42], [3.84, 6.49, 32.35], [2.09, 0.43, 32.39], [5.85, 6.55, 32.39], [0.24, 0.63, 32.54], [3.91, 8.38, 32.3], [1.96, 10.47, 32.39], [2.16, 2.41, 32.34], [3.97, 4.61, 32.31], [3.13, 9.7, 30.75], [3.21, 3.44, 30.77], [0.44, 6.2, 30.69], [5.24, 0.43, 30.72], [2.43, 6.45, 30.69], [2.69, 0.3, 30.55], [0.59, 8.85, 30.46], [4.7, 10.84, 31.43], [4.85, 2.19, 31.04], [0.76, 4.21, 30.66]], "largest_force_eV_per_A": 0.022}, "notes_on_the_results": {"warnings": ["Alone, the slab of PtAs₂ has states deep in its gap, as a face that isn't fully reconstructed does. Its bare levels, the dipole and the work may therefore be far from a real surface's, and so may the line-up where the crystals hardly bond.", "The joined cell has next to no gap in r²SCAN, so the offsets depend on how the states there are filled.", "The crystals have begun to react or mix, and the values include that. These atoms have lost at least half of their shortest bonds to their own crystal, and are bonded to the other: 1 O of InGaO₃ (from Ga to As) and 1 O of InGaO₃ (from In to As).", "The comparison with measurements had no search of the whole zone, and took every spin–orbit shift from r²SCAN, so it doesn't test how the edges of PtAs₂ are found here."]}, "run_times": ["structure search with the learned potential PET-MAD and D3 (206 atoms): 609 s on 16 vCPUs (AMD EPYC).", "r²SCAN+rVV10 potentials and edges of a bulk crystal in our DFT code, 2 runs (10 to 12 atoms): 6 s each on 16 vCPUs (AMD EPYC).", "HSE06 band edges of a bulk crystal in our DFT code, 2 runs (10 to 12 atoms): 8 to 10 s each on 16 vCPUs (AMD EPYC).", "r²SCAN+rVV10 relaxation of a slab in our DFT code, 3 runs (96 to 206 atoms): 87 to 1,169 s each on 16 vCPUs (AMD EPYC).", "r²SCAN+rVV10 single point of a slab in our DFT code, 3 runs (96 to 206 atoms): 50 to 569 s each on 16 vCPUs (AMD EPYC, Intel Xeon).", "HSE06 band edges of PtAs₂, at listed points and over the zone, in our DFT code (12 atoms): 17 s on 16 vCPUs (AMD EPYC).", "HSE06 band edges of InGaO₃, at listed points and over the zone, in our DFT code (10 atoms): 13 s on 16 vCPUs (AMD EPYC)."]}